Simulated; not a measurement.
{"series": "Diffusion of S along the Σ5 (210)[001] symmetric tilt boundary of metals", "what_changes": "the host", "about": "These values are gathered from the members' own records, and the series may have further members that aren't given here. A pair of members is compared in the methods that have both. The methods disagree on it if two put it in opposite orders, each by more than any stated margin, and it's otherwise too close to tell if one is within that margin. Signs are counted likewise. A percentage is null where the mean size is within the margin. Agreement between methods doesn't show that they're right.", "quantities": [{"quantity": "activation energy in the easiest direction, in eV", "methods_and_checks": [{"for": ["Al (fcc)", "Cu (fcc)", "Mo (bcc)", "Rh (fcc)", "Ag (fcc)", "W (bcc)", "Ir (fcc)", "Au (fcc)"], "about": "r²SCAN forms and saddles in the DFT code, from a learned potential's search, with the other methods as single points on those structures, scaled to their own lattices. They're at 0 K, with one defect in a small periodic cell. Each activation energy counts from the lowest state in its own cell, so a boundary that binds the mover can have a higher one than the crystal and still carry more. H, B, C, N and O were made to travel only as interstitials. This sort missed its lab check, of activation energies in metals. Differences between guests in one metal were off by 0.41 eV, or 148% of their measured size. Differences between metals' self-diffusion were off by 0.50 eV, or 54% of their measured size. Most guests' measurements are of the triple product, which includes segregation, and were compared with the route's top over the guest in the perfect crystal. The median of three of our higher-energy boundaries stood for a polycrystal. Each was taken in its easiest direction, though a real polycrystal needs the harder ones too."}, {"for": ["Ni (fcc)"], "about": "Each activation energy counts from the lowest state in its own cell, so a boundary that binds the mover can have a higher one than the crystal and still carry more. H, B, C, N and O were made to travel only as interstitials. This sort missed its lab check, of activation energies in metals. Differences between guests in one metal were off by 0.41 eV, or 148% of their measured size. Differences between metals' self-diffusion were off by 0.50 eV, or 54% of their measured size. Most guests' measurements are of the triple product, which includes segregation, and were compared with the route's top over the guest in the perfect crystal. The median of three of our higher-energy boundaries stood for a polycrystal. Each was taken in its easiest direction, though a real polycrystal needs the harder ones too."}], "members": [{"member": "Al (fcc)", "r²SCAN": 0.62, "PBEsol": 0.25, "RPBE": 0.42}, {"member": "Ni (fcc)"}, {"member": "Cu (fcc)", "r²SCAN": 0.82, "PBEsol": 0.81, "RPBE": 0.64}, {"member": "Mo (bcc)", "note": "For S as an interstitial, or on a site beside an interstitial Mo atom, at the boundary: in this narrow cell it can travel through its periodic image, by a closed row of displaced atoms or by leaving a part of itself behind, which is no lone defect's route. Such forms, and the hops whose proposed paths do so, were set aside. ", "r²SCAN": 1.24, "PBEsol": 1.31, "RPBE": 1.18}, {"member": "Rh (fcc)", "r²SCAN": 1.1, "PBEsol": 1.17, "RPBE": 1.04}, {"member": "Ag (fcc)", "note": "For S in place of Ag, with one Ag vacancy, at the boundary: in this narrow cell it can travel through its periodic image, by a closed row of displaced atoms or by leaving a part of itself behind, which is no lone defect's route. Such forms, and the hops whose proposed paths do so, were set aside. ", "r²SCAN": 0.55, "PBEsol": 0.64, "RPBE": 0.42}, {"member": "W (bcc)", "r²SCAN": 1.48, "PBEsol": 1.45, "RPBE": 1.41}, {"member": "Ir (fcc)", "r²SCAN": 1.67, "PBEsol": 1.64, "RPBE": 1.56}, {"member": "Au (fcc)", "r²SCAN": 0.5, "PBEsol": 0.6, "RPBE": 0.38}]}, {"quantity": "segregation energy of the lowest state, in eV (negative where it's bound)", "methods_and_checks": [{"for": ["Al (fcc)", "Cu (fcc)", "Mo (bcc)", "Rh (fcc)", "Ag (fcc)", "W (bcc)", "Ir (fcc)", "Au (fcc)"], "about": "r²SCAN forms and saddles in the DFT code, from a learned potential's search, with the other methods as single points on those structures, scaled to their own lattices. They're at 0 K, with one defect in a small periodic cell. Each activation energy counts from the lowest state in its own cell, so a boundary that binds the mover can have a higher one than the crystal and still carry more. H, B, C, N and O were made to travel only as interstitials. This sort missed its lab check, of activation energies in metals. Differences between guests in one metal were off by 0.41 eV, or 148% of their measured size. Differences between metals' self-diffusion were off by 0.50 eV, or 54% of their measured size. Most guests' measurements are of the triple product, which includes segregation, and were compared with the route's top over the guest in the perfect crystal. The median of three of our higher-energy boundaries stood for a polycrystal. Each was taken in its easiest direction, though a real polycrystal needs the harder ones too."}, {"for": ["Ni (fcc)"], "about": "Each activation energy counts from the lowest state in its own cell, so a boundary that binds the mover can have a higher one than the crystal and still carry more. H, B, C, N and O were made to travel only as interstitials. This sort missed its lab check, of activation energies in metals. Differences between guests in one metal were off by 0.41 eV, or 148% of their measured size. Differences between metals' self-diffusion were off by 0.50 eV, or 54% of their measured size. Most guests' measurements are of the triple product, which includes segregation, and were compared with the route's top over the guest in the perfect crystal. The median of three of our higher-energy boundaries stood for a polycrystal. Each was taken in its easiest direction, though a real polycrystal needs the harder ones too."}], "members": [{"member": "Al (fcc)", "r²SCAN": -1.31, "PBEsol": -0.88, "RPBE": -0.95}, {"member": "Ni (fcc)"}, {"member": "Cu (fcc)", "r²SCAN": -1.15, "PBEsol": -1.07, "RPBE": -0.97}, {"member": "Mo (bcc)", "note": "For S as an interstitial, or on a site beside an interstitial Mo atom, at the boundary: in this narrow cell it can travel through its periodic image, by a closed row of displaced atoms or by leaving a part of itself behind, which is no lone defect's route. Such forms, and the hops whose proposed paths do so, were set aside. ", "r²SCAN": -2.75, "PBEsol": -2.45, "RPBE": -2.45}, {"member": "Rh (fcc)", "r²SCAN": -1.8, "PBEsol": -1.81, "RPBE": -1.65}, {"member": "Ag (fcc)", "note": "For S in place of Ag, with one Ag vacancy, at the boundary: in this narrow cell it can travel through its periodic image, by a closed row of displaced atoms or by leaving a part of itself behind, which is no lone defect's route. Such forms, and the hops whose proposed paths do so, were set aside. ", "r²SCAN": -0.57, "PBEsol": -0.64, "RPBE": -0.51}, {"member": "W (bcc)", "r²SCAN": -3.61, "PBEsol": -3.15, "RPBE": -3.12}, {"member": "Ir (fcc)", "r²SCAN": -1.98, "PBEsol": -1.89, "RPBE": -1.78}, {"member": "Au (fcc)", "r²SCAN": -0.66, "PBEsol": -0.76, "RPBE": -0.59}]}, {"quantity": "activation energy in the easiest direction less the perfect crystal's, in eV", "methods_and_checks": [{"for": ["Al (fcc)", "Cu (fcc)", "Mo (bcc)", "Rh (fcc)", "Ag (fcc)", "W (bcc)", "Ir (fcc)", "Au (fcc)"], "about": "r²SCAN forms and saddles in the DFT code, from a learned potential's search, with the other methods as single points on those structures, scaled to their own lattices. They're at 0 K, with one defect in a small periodic cell. Each activation energy counts from the lowest state in its own cell, so a boundary that binds the mover can have a higher one than the crystal and still carry more. H, B, C, N and O were made to travel only as interstitials. This sort missed its lab check, of activation energies in metals. Differences between guests in one metal were off by 0.41 eV, or 148% of their measured size. Differences between metals' self-diffusion were off by 0.50 eV, or 54% of their measured size. Most guests' measurements are of the triple product, which includes segregation, and were compared with the route's top over the guest in the perfect crystal. The median of three of our higher-energy boundaries stood for a polycrystal. Each was taken in its easiest direction, though a real polycrystal needs the harder ones too."}, {"for": ["Ni (fcc)"], "about": "Each activation energy counts from the lowest state in its own cell, so a boundary that binds the mover can have a higher one than the crystal and still carry more. H, B, C, N and O were made to travel only as interstitials. This sort missed its lab check, of activation energies in metals. Differences between guests in one metal were off by 0.41 eV, or 148% of their measured size. Differences between metals' self-diffusion were off by 0.50 eV, or 54% of their measured size. Most guests' measurements are of the triple product, which includes segregation, and were compared with the route's top over the guest in the perfect crystal. The median of three of our higher-energy boundaries stood for a polycrystal. Each was taken in its easiest direction, though a real polycrystal needs the harder ones too."}], "members": [{"member": "Al (fcc)", "r²SCAN": -0.29, "PBEsol": -0.69, "RPBE": -0.33}, {"member": "Ni (fcc)"}, {"member": "Cu (fcc)", "r²SCAN": -0.65, "PBEsol": -0.8, "RPBE": -0.64}, {"member": "Mo (bcc)", "note": "For S as an interstitial, or on a site beside an interstitial Mo atom, at the boundary: in this narrow cell it can travel through its periodic image, by a closed row of displaced atoms or by leaving a part of itself behind, which is no lone defect's route. Such forms, and the hops whose proposed paths do so, were set aside. ", "r²SCAN": -1.65, "PBEsol": -1.81, "RPBE": -1.57}, {"member": "Rh (fcc)", "r²SCAN": -1.07, "PBEsol": -1.33, "RPBE": -1.04}, {"member": "Ag (fcc)", "note": "For S in place of Ag, with one Ag vacancy, at the boundary: in this narrow cell it can travel through its periodic image, by a closed row of displaced atoms or by leaving a part of itself behind, which is no lone defect's route. Such forms, and the hops whose proposed paths do so, were set aside. ", "r²SCAN": -0.59, "PBEsol": -0.74, "RPBE": -0.47}, {"member": "W (bcc)", "r²SCAN": -2.18, "PBEsol": -2.41, "RPBE": -2.15}, {"member": "Ir (fcc)", "r²SCAN": -1.05, "PBEsol": -1.38, "RPBE": -1.06}, {"member": "Au (fcc)", "r²SCAN": -0.07, "PBEsol": -0.3, "RPBE": -0.06}]}, {"quantity": "activation energy of that mover's dilute flux in the easiest direction less the perfect crystal's, in eV (with the segregation energy counted)", "methods_and_checks": [{"for": ["Al (fcc)", "Cu (fcc)", "Mo (bcc)", "Rh (fcc)", "Ag (fcc)", "W (bcc)", "Ir (fcc)", "Au (fcc)"], "about": "r²SCAN forms and saddles in the DFT code, from a learned potential's search, with the other methods as single points on those structures, scaled to their own lattices. They're at 0 K, with one defect in a small periodic cell. Each activation energy counts from the lowest state in its own cell, so a boundary that binds the mover can have a higher one than the crystal and still carry more. H, B, C, N and O were made to travel only as interstitials. This sort missed its lab check, of activation energies in metals. Differences between guests in one metal were off by 0.41 eV, or 148% of their measured size. Differences between metals' self-diffusion were off by 0.50 eV, or 54% of their measured size. Most guests' measurements are of the triple product, which includes segregation, and were compared with the route's top over the guest in the perfect crystal. The median of three of our higher-energy boundaries stood for a polycrystal. Each was taken in its easiest direction, though a real polycrystal needs the harder ones too."}, {"for": ["Ni (fcc)"], "about": "Each activation energy counts from the lowest state in its own cell, so a boundary that binds the mover can have a higher one than the crystal and still carry more. H, B, C, N and O were made to travel only as interstitials. This sort missed its lab check, of activation energies in metals. Differences between guests in one metal were off by 0.41 eV, or 148% of their measured size. Differences between metals' self-diffusion were off by 0.50 eV, or 54% of their measured size. Most guests' measurements are of the triple product, which includes segregation, and were compared with the route's top over the guest in the perfect crystal. The median of three of our higher-energy boundaries stood for a polycrystal. Each was taken in its easiest direction, though a real polycrystal needs the harder ones too."}], "members": [{"member": "Al (fcc)", "r²SCAN": -1.6, "PBEsol": -1.57, "RPBE": -1.28}, {"member": "Ni (fcc)"}, {"member": "Cu (fcc)", "r²SCAN": -1.81, "PBEsol": -1.87, "RPBE": -1.61}, {"member": "Mo (bcc)", "note": "For S as an interstitial, or on a site beside an interstitial Mo atom, at the boundary: in this narrow cell it can travel through its periodic image, by a closed row of displaced atoms or by leaving a part of itself behind, which is no lone defect's route. Such forms, and the hops whose proposed paths do so, were set aside. ", "r²SCAN": -4.4, "PBEsol": -4.26, "RPBE": -4.02}, {"member": "Rh (fcc)", "r²SCAN": -2.87, "PBEsol": -3.14, "RPBE": -2.69}, {"member": "Ag (fcc)", "note": "For S in place of Ag, with one Ag vacancy, at the boundary: in this narrow cell it can travel through its periodic image, by a closed row of displaced atoms or by leaving a part of itself behind, which is no lone defect's route. Such forms, and the hops whose proposed paths do so, were set aside. ", "r²SCAN": -1.16, "PBEsol": -1.39, "RPBE": -0.98}, {"member": "W (bcc)", "r²SCAN": -5.79, "PBEsol": -5.56, "RPBE": -5.28}, {"member": "Ir (fcc)", "r²SCAN": -3.03, "PBEsol": -3.26, "RPBE": -2.84}, {"member": "Au (fcc)", "r²SCAN": -0.73, "PBEsol": -1.06, "RPBE": -0.65}]}]}